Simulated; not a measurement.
{"formula": "KAgS2O7", "space_group": "P-1", "property": "Bader charges", "method": {"name": "r²SCAN, with Bader's analysis of the density", "program": "our DFT code", "known_error": "In our tests on over 100 crystals, our DFT code's and VASP's mean charges of an element differed by 0.01 e in the median, and by about 0.3 e at most, in perchlorates, where our DFT code's match a calculation with all the electrons."}, "notes": ["Sites are numbered by element in the order of the structure's list, and are given only where an element's atoms differ by 0.05 e or more.", "A Bader charge is not an oxidation state: in a salt it's usually smaller, and in an alloy it also counts how the atoms share the space.", "Our own script averages the atoms' charges, and gives any maximum of the density on a bond between two like atoms of a non-metal or metalloid to those atoms.", "The remaining notes are on the crystal's structure and ground state.", "r²SCAN puts Cu's and Ag's filled d levels too high, so such a compound's gap is typically 0.8 to 1.5 eV too narrow, and can close."], "structure": {"cell": {"a": 6.049, "b": 7.298, "c": 7.278, "alpha": 98.74, "beta": 90.51, "gamma": 97.18}, "sites": [["K", "2i", 0.2071, 0.2812, 0.4386], ["Ag", "2i", 0.191, 0.1358, 0.9212], ["S", "2i", 0.2808, 0.6625, 0.8924], ["S", "2i", 0.2999, 0.7792, 0.3007], ["O", "2i", 0.1067, 0.7799, 0.8687], ["O", "2i", 0.134, 0.9059, 0.2873], ["O", "2i", 0.2341, 0.4738, 0.7962], ["O", "2i", 0.2694, 0.6244, 0.1093], ["O", "2i", 0.2529, 0.6578, 0.4386], ["O", "2i", 0.4728, 0.1294, 0.6925], ["O", "2i", 0.5029, 0.7553, 0.8687]], "relaxed_in": "r²SCAN", "starting_structure": "a guess, made by putting other elements into another crystal's structure, and relaxing or resizing it with learned potentials"}, "values": {"mean_charges_e": {"K": 0.91, "Ag": 0.79, "S": 3.97, "O": -1.38}, "charges_of_unlike_sites_e": {"O1": -1.39, "O2": -1.4, "O3": -1.39, "O4": -1.28, "O5": -1.4, "O6": -1.39, "O7": -1.39}, "mean_basin_volumes_Å3": {"K": 19.9, "Ag": 19.0, "S": 3.8, "O": 15.8}}, "ground_state": {"method": "r²SCAN", "program": "our DFT code", "energy_above_hull_meV_per_atom": 0, "magnetic_order": "none"}, "run_times": {"this_property": ["Our DFT code, r²SCAN single point with Bader charges (22 atoms, 120 k-points): 28 s on 16 vCPUs (Intel Xeon)."]}}